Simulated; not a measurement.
{"series": "Selective deposition: HfCp(NMe₂)₃ [(cyclopentadienyl)tris(dimethylamido)hafnium] on a layer of BuSH [butanethiol] on each surface", "what_changes": "the surface", "about": "These values are gathered from the members' own records, and the series may have further members that aren't given here. A pair of members is compared in the methods that have both. The methods disagree on it if two put it in opposite orders, each by more than any stated margin, and it's otherwise too close to tell if one is within that margin. Signs are counted likewise. A percentage is null where the mean size is within the margin. Agreement between methods doesn't show that they're right.", "quantities": [{"quantity": "the whole precursor's adsorption energy on the full layer, in eV", "methods_and_checks": ["Plane-wave PAW DFT on slabs in the DFT code. Learned potentials proposed the structures, r²SCAN+rVV10 converged them, and any other method is a single point on those. Energies have no zero-point terms. Each member has the fastest of its searched reactions, by transition-state theory at 250 °C and 10 Pa, so the sort can change along the series. A product can fall back until its by-product leaves, or until a further step uses it up, which is assumed to take a second. An H atom that splits off an arriving molecule on a metal is assumed not to return. The layer is one packing in a small periodic cell, on an ideal slab, and a missing molecule repeats in every cell. A real layer has a range of gaps, and boundaries and dirt, and can spread aside to make room. A co-reactant can also change it, as by hydrolysing a silane's remaining ligands. So these numbers don't say whether a real film grows. No barrier in a layer has been checked against a measurement. Forty cases on layers were searched again, from another seed and with twice the effort. In r²SCAN+rVV10, 76 bound states moved by 0.06 eV on average (5% of the binding), and three were lower by 0.2 to 0.9 eV. 126 reactions' tops moved by 0.15 eV (13% of their mean distance from the gas's level): 12 were lower by 0.2 to 1.3 eV, and 14 higher by 0.2 to 1.0. So the fastest rate at 250 °C moved over a hundredfold on 17 of 75 faces. Both searches share their potentials and their rules for sites, and can miss the same path. These are calculated steps on ideal slabs, and no forecast of whether or where a film grows, even where the methods agree. A rule that we built on such steps called 22 of 50 published cases of selective deposition rightly (44%), where always saying “no selectivity” gets 25."], "members": [{"member": "amorphous HfO₂ with 6.7 OH per nm²", "r²SCAN+rVV10": -0.84, "rev-vdW-DF2": -0.72, "optB88-vdW": -1.08, "HSE06-D3(BJ)": -0.88, "ωB97M-V": -1.01}, {"member": "bare Ru(0001)", "r²SCAN+rVV10": -0.7, "rev-vdW-DF2": -0.59, "optB88-vdW": -0.9}]}, {"quantity": "the energy of the fastest reaction's top on the full layer, from the reactants, in eV", "methods_and_checks": ["Plane-wave PAW DFT on slabs in the DFT code. Learned potentials proposed the structures, r²SCAN+rVV10 converged them, and any other method is a single point on those. Energies have no zero-point terms. Each member has the fastest of its searched reactions, by transition-state theory at 250 °C and 10 Pa, so the sort can change along the series. A product can fall back until its by-product leaves, or until a further step uses it up, which is assumed to take a second. An H atom that splits off an arriving molecule on a metal is assumed not to return. The layer is one packing in a small periodic cell, on an ideal slab, and a missing molecule repeats in every cell. A real layer has a range of gaps, and boundaries and dirt, and can spread aside to make room. A co-reactant can also change it, as by hydrolysing a silane's remaining ligands. So these numbers don't say whether a real film grows. No barrier in a layer has been checked against a measurement. Forty cases on layers were searched again, from another seed and with twice the effort. In r²SCAN+rVV10, 76 bound states moved by 0.06 eV on average (5% of the binding), and three were lower by 0.2 to 0.9 eV. 126 reactions' tops moved by 0.15 eV (13% of their mean distance from the gas's level): 12 were lower by 0.2 to 1.3 eV, and 14 higher by 0.2 to 1.0. So the fastest rate at 250 °C moved over a hundredfold on 17 of 75 faces. Both searches share their potentials and their rules for sites, and can miss the same path. These are calculated steps on ideal slabs, and no forecast of whether or where a film grows, even where the methods agree. A rule that we built on such steps called 22 of 50 published cases of selective deposition rightly (44%), where always saying “no selectivity” gets 25."], "members": [{"member": "amorphous HfO₂ with 6.7 OH per nm²", "note": "O–H* + HfCp(NMe₂)₃ → O–Hf(C₅H₅)(NMe₂)₂* + HNMe₂. Somewhere on its path inhibitors have moved across the face, with no barrier calculated for that. Somewhere on its path other bonds changed too, or an inhibitor was pushed up.", "r²SCAN+rVV10": 0.71, "rev-vdW-DF2": 0.73, "optB88-vdW": 0.4, "HSE06-D3(BJ)": 0.7, "ωB97M-V": 0.71}, {"member": "bare Ru(0001)", "note": "HfCp(NMe₂)₃ → C₁₁H₂₂HfN₃* + H*, by C–H scission. Its top is a constrained structure, and no saddle. Somewhere on its path inhibitors have moved across the face, with no barrier calculated for that.", "r²SCAN+rVV10": 5.39, "rev-vdW-DF2": 5.76, "optB88-vdW": 5.16}]}, {"quantity": "the whole precursor's adsorption energy on the layer with one molecule missing, in eV", "methods_and_checks": ["Plane-wave PAW DFT on slabs in the DFT code. Learned potentials proposed the structures, r²SCAN+rVV10 converged them, and any other method is a single point on those. Energies have no zero-point terms. Each member has the fastest of its searched reactions, by transition-state theory at 250 °C and 10 Pa, so the sort can change along the series. A product can fall back until its by-product leaves, or until a further step uses it up, which is assumed to take a second. An H atom that splits off an arriving molecule on a metal is assumed not to return. The layer is one packing in a small periodic cell, on an ideal slab, and a missing molecule repeats in every cell. A real layer has a range of gaps, and boundaries and dirt, and can spread aside to make room. A co-reactant can also change it, as by hydrolysing a silane's remaining ligands. So these numbers don't say whether a real film grows. No barrier in a layer has been checked against a measurement. Forty cases on layers were searched again, from another seed and with twice the effort. In r²SCAN+rVV10, 76 bound states moved by 0.06 eV on average (5% of the binding), and three were lower by 0.2 to 0.9 eV. 126 reactions' tops moved by 0.15 eV (13% of their mean distance from the gas's level): 12 were lower by 0.2 to 1.3 eV, and 14 higher by 0.2 to 1.0. So the fastest rate at 250 °C moved over a hundredfold on 17 of 75 faces. Both searches share their potentials and their rules for sites, and can miss the same path. These are calculated steps on ideal slabs, and no forecast of whether or where a film grows, even where the methods agree. A rule that we built on such steps called 22 of 50 published cases of selective deposition rightly (44%), where always saying “no selectivity” gets 25."], "members": [{"member": "amorphous HfO₂ with 6.7 OH per nm²", "r²SCAN+rVV10": -0.78, "rev-vdW-DF2": -0.75, "optB88-vdW": -1.08, "HSE06-D3(BJ)": -0.9, "ωB97M-V": -0.9}, {"member": "bare Ru(0001)", "r²SCAN+rVV10": -0.74, "rev-vdW-DF2": -0.6, "optB88-vdW": -0.93}]}, {"quantity": "the energy of the fastest reaction's top on the layer with one molecule missing, from the reactants, in eV", "methods_and_checks": ["Plane-wave PAW DFT on slabs in the DFT code. Learned potentials proposed the structures, r²SCAN+rVV10 converged them, and any other method is a single point on those. Energies have no zero-point terms. Each member has the fastest of its searched reactions, by transition-state theory at 250 °C and 10 Pa, so the sort can change along the series. A product can fall back until its by-product leaves, or until a further step uses it up, which is assumed to take a second. An H atom that splits off an arriving molecule on a metal is assumed not to return. The layer is one packing in a small periodic cell, on an ideal slab, and a missing molecule repeats in every cell. A real layer has a range of gaps, and boundaries and dirt, and can spread aside to make room. A co-reactant can also change it, as by hydrolysing a silane's remaining ligands. So these numbers don't say whether a real film grows. No barrier in a layer has been checked against a measurement. Forty cases on layers were searched again, from another seed and with twice the effort. In r²SCAN+rVV10, 76 bound states moved by 0.06 eV on average (5% of the binding), and three were lower by 0.2 to 0.9 eV. 126 reactions' tops moved by 0.15 eV (13% of their mean distance from the gas's level): 12 were lower by 0.2 to 1.3 eV, and 14 higher by 0.2 to 1.0. So the fastest rate at 250 °C moved over a hundredfold on 17 of 75 faces. Both searches share their potentials and their rules for sites, and can miss the same path. These are calculated steps on ideal slabs, and no forecast of whether or where a film grows, even where the methods agree. A rule that we built on such steps called 22 of 50 published cases of selective deposition rightly (44%), where always saying “no selectivity” gets 25."], "members": [{"member": "amorphous HfO₂ with 6.7 OH per nm²", "note": "O–H* + HfCp(NMe₂)₃ → O–Hf(C₅H₅)(NMe₂)₂* + HNMe₂.", "r²SCAN+rVV10": -0.68, "rev-vdW-DF2": -0.52, "optB88-vdW": -0.91, "HSE06-D3(BJ)": -0.69, "ωB97M-V": -0.75}, {"member": "bare Ru(0001)", "note": "HfCp(NMe₂)₃ → C₁₁H₂₂HfN₃* + H*, by C–H scission. Its product has a HfC₁₁H₂₂N₃ with no bond to the face or the layer. Whether that would stay wasn't calculated.", "r²SCAN+rVV10": 1.77, "rev-vdW-DF2": 2.05, "optB88-vdW": 1.59}]}]}